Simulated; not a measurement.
{"formula": "Li3BaTcN3", "space_group": "R-3", "property": "Bader charges", "method": {"name": "r²SCAN, with Bader's analysis of the density", "program": "our DFT code", "known_error": "In our tests on over 100 crystals, our DFT code's and VASP's mean charges of an element differed by 0.01 e in the median, and by about 0.3 e at most, in perchlorates, where our DFT code's match a calculation with all the electrons."}, "notes": ["A Bader charge is not an oxidation state: in a salt it's usually smaller, and in an alloy it also counts how the atoms share the space.", "Our own script averages the atoms' charges, and gives any maximum of the density on a bond between two like atoms of a non-metal or metalloid to those atoms."], "values": {"mean_charges_e": {"Li": 0.87, "Ba": 1.31, "Tc": 1.07, "N": -1.66}, "mean_basin_volumes_Å3": {"Li": 3.2, "Ba": 23.0, "Tc": 15.5, "N": 18.1}}, "structure": {"cell": {"a": 5.97, "c": 19.893}, "sites": [["Li", "18f", 0.0258, 0.3915, 0.3676], ["Ba", "6c", 0, 0, 0.163], ["Tc", "6c", 0, 0, 0.4375], ["N", "18f", 0.0045, 0.2956, 0.5959]], "relaxed_in": "r²SCAN", "starting_structure": "a guess, made by putting other elements into a structure that a learned potential had relaxed, and scaling its cell"}, "ground_state": {"method": "r²SCAN", "program": "our DFT code", "energy_above_hull_meV_per_atom": 0, "magnetic_order": "none"}, "notes_on_the_results": {"notes": ["The remaining notes are on the crystal's structure and ground state.", "At its size, the gap in r²SCAN is typically 20 to 40% too narrow, by our tests, and can be under half the real one."]}, "run_times": {"this_property": ["Our DFT code, r²SCAN single point with Bader charges (16 atoms, 200 k-points): 23 s on 4 vCPUs (Intel Xeon)."]}}